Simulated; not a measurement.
{"material": "Pnnm OsSb₂(110) on R3m BaTiO₃(11-20)", "family": "junctions of semiconductors and insulators", "design": {"substrate": "BaTiO3 R3m", "film": "OsSb2", "fit": 1}, "method": "One abrupt interface between two stoichiometric slabs in vacuum, at 0 K, with the film strained to the substrate. Indices are on the axes of each space group's standard setting. Each crystal was relaxed beforehand in r²SCAN+rVV10 in VASP. The learned potential PET-MAD ranked its faces and endings, and with D3 chose the arrangement, and but for magnetic metals and some other magnets set the film's thinning and inner displacements and each slab's far face, which DFT holds as they are. r²SCAN+rVV10 in our DFT code (PAW, 480 eV, dipole correction) relaxed up to 6 Å on each side of the interface, and the same atoms of each slab alone, for up to three pairs of endings. The values are those of the pair with the highest work of separation less the cost of its two cuts, which is the potential's less what the bare slabs gain in DFT. Band edges are those of the unstrained bulk crystals in HSE06, plus any spin–orbit shift from r²SCAN in VASP, lined up by the atoms' potentials in each slab's middle, and followed to the interface along any field there.", "check_against_measurements": {"summary": "The valence offsets were compared with published measurements on 103 pairs, whatever face was measured, and the conduction offsets on 40, many of them derived from measured gaps. They were 0.91 and 0.93 eV off (root mean square). Half of the valence offsets were within 0.38 eV, but 19 missed by over 1 eV, and the worst by 3.9 eV. Sorted afterwards, those with a face that is said to be made neutral by a partly filled plane, or with a warning of a field, did no better than predicting no change, and those with a gap of over 6 eV were about 1.2 eV off. The work and the dipole are unchecked. About a fifth of the library was added after this comparison: most of its magnets, ordered alloys and semimetals, every crystal of over 24 atoms, and those with Pr, Nd or a noble gas.", "properties": {"valence offset": {"bar": "missed, with a mean error in a change of 0.92 eV, against a bar of 0.35 and 1.76 for predicting no change", "least_change_taken_as_resolved": "0.95 eV"}, "conduction offset": {"bar": "missed, with a mean error in a change of 0.70 eV, against a bar of 0.35 and 1.42 for predicting no change", "least_change_taken_as_resolved": "0.95 eV"}}}, "warnings": ["Nothing tests how far the two crystals would react in time, or whether this interface could be grown. Other faces, endings or oxygen contents can give very different values."], "caution": "Some of these results are doubtful; see the notes after them.", "substrate": {"formula": "BaTiO3", "space_group": "R3m", "lattice_lengths_A": [5.654, 5.654, 6.944], "face": "(11-20)", "cells_in_the_ending": 1, "outer_planes_before_relaxing": "O, BaTiO at 1.4 Å, O₂ at 2.8 Å (the cut goes through a plane of O₂, and leaves it partly filled, with O)", "on_the_relaxed_bare_face": "each element's outermost atom lies at a depth of 0.0 Å for O, 1.0 Å for Ba and 1.2 Å for Ti", "hse06_gap_eV": 3.67, "r2scan_rvv10_gap_without_spin_orbit_coupling_eV": 2.6, "spin_orbit_coupling_included": true, "bare_ionisation_energy_eV": 7.01, "bare_electron_affinity_eV": 3.35}, "film": {"formula": "OsSb2", "space_group": "Pnnm", "lattice_lengths_A": [5.95, 6.703, 3.226], "face": "(110)", "cells_in_the_ending": 1, "outer_planes_before_relaxing": "Sb, Sb at 1.3 Å, Os₂ at 2.0 Å, Sb at 2.8 Å", "on_the_relaxed_bare_face": "each element's outermost atom lies at a depth of 0.0 Å for Sb and 1.7 Å for Os", "note": "The lattice lengths are the unstrained crystal's, and the bare levels the strained film's.", "hse06_gap_eV": 0.88, "r2scan_rvv10_gap_without_spin_orbit_coupling_eV": 0.51, "spin_orbit_coupling_included": true, "bare_ionisation_energy_eV": 5.14, "bare_electron_affinity_eV": 4.26}, "fit": "3 cells of OsSb₂(110) on 4 of BaTiO₃(11-20), with [1-11] along [1-100], in 90.7 Å² and 230 atoms; the film is strained by +3.0% and +1.5% in the plane and −0.9% along its normal", "values": {"valence_offset_eV": 2.58, "conduction_offset_eV": -0.2, "work_of_separation_J_per_m2": 0.61, "shortest_distance_across_A": 2.1, "interface_dipole_eV": 0.71, "alignment": "straddling (type I), with the lower conduction edge in OsSb₂ and the higher valence edge in OsSb₂"}, "standard_errors": {}, "definitions": {"valence_offset_eV": "The film's valence edge less the substrate's.", "conduction_offset_eV": "The film's conduction edge less the substrate's.", "work_of_separation_J_per_m2": "The energy to part the interface into two relaxed slabs, with the film still strained.", "shortest_distance_across_A": "The shortest distance between an atom of the substrate and one of the film.", "interface_dipole_eV": "How far joining raises the film's levels against the substrate's, from where a common vacuum level puts them."}, "search": ["the learned potential PET-MAD, with D3's dispersion, relaxed 32 placings, and has a work of separation of 0.61 J/m² for this one", "BaTiO₃ ends, before relaxing and in one cell of its face, in O, BaTiO at 1.4 Å, O₂ at 2.8 Å (the cut goes through a plane of O₂, and leaves it partly filled, with O)", "OsSb₂ ends, before relaxing and in one cell of its face, in Sb, Sb at 1.3 Å, Os₂ at 2.0 Å, Sb at 2.8 Å"], "other_endings": [], "bonding": "shortest distance across 2.10 Å (Sb–O, the film's atom first); contacts within 1.17 times their covalent radii and 0.7 Å of both atoms' shortest: Sb–O 3.3 per nm² at 2.10–2.15 Å, Sb–Ti 1.1 per nm² at 3.11 Å, Sb–Ba 4.4 per nm² at 3.33–3.97 Å", "structure": {"cell_A": [[-7.988, 5.664, 0.0], [-8.018, -5.664, 0.0], [0.0, 0.0, 56.0]], "symbols": "O Ba Ti O O O Ba Ti O O O Ba Ti O O O Ba Ti O O O Ba Ti O O O Ba Ti O O O Ba Ti O O O Ba Ti O O O Ba Ti O O O Ba Ti O O O Ba Ti O O O Ba Ti O O O Ba Ti O O O Ba Ti O O O Ba Ti O O O Ba Ti O O O Ba Ti O O O Ba Ti O O O Ba Ti O O O Ba Ti O O O Ba Ti O O O Ba Ti O O O Ba Ti O O O Ba Ti O O O Ba Ti O O O Ba Ti O O O Ba Ti O O O Ba Ti O O Sb Sb Os Os Sb Sb Sb Sb Os Os Sb Sb Sb Sb Os Os Sb Sb Sb Sb Os Os Sb Sb Sb Sb Os Os Sb Sb Sb Sb Os Os Sb Sb Sb Sb Os Os Sb Sb Sb Sb Os Os Sb Sb Sb Sb Os Os Sb Sb Sb Sb Os Os Sb Sb Sb Sb Os Os Sb Sb Sb Sb Os Os Sb Sb Sb Sb Os Os Sb Sb Sb Sb Os Os Sb Sb Sb Sb Os Os Sb Sb", "substrate_atoms": 140, "positions_from_the_learned_potential_A": [[-2.04, -1.43, 6.91], [-8.01, 5.64, 7.94], [-10.0, 3.03, 8.17], [-8.04, 2.67, 8.09], [-10.03, 4.16, 9.58], [-10.05, 1.24, 9.43], [-8.0, 2.82, 10.94], [-9.95, 0.08, 10.89], [-0.08, -0.05, 10.89], [-10.04, 1.34, 12.31], [-10.04, 4.17, 12.34], [-7.99, 5.66, 13.74], [-9.96, 2.89, 13.74], [-8.06, 2.77, 13.74], [-10.04, 4.17, 15.13], [-10.04, 1.34, 15.17], [-8.0, 2.83, 16.57], [-9.97, 0.05, 16.57], [-8.06, 5.6, 16.57], [-10.04, 1.34, 17.96], [-10.04, 4.17, 18.0], [-7.99, 5.66, 19.39], [-9.96, 2.89, 19.39], [-8.06, 2.77, 19.39], [-10.04, 4.16, 20.78], [-10.03, 1.33, 20.9], [-8.0, 2.78, 22.2], [-9.94, 0.03, 22.29], [-8.05, 5.57, 22.24], [-10.09, 1.2, 23.76], [-10.05, 4.09, 23.55], [-7.96, 5.57, 24.98], [-9.96, 2.95, 24.96], [-8.14, 2.63, 24.98], [-1.96, -1.38, 26.21], [-6.03, 4.23, 6.91], [-12.02, -0.02, 7.94], [-6.0, 3.03, 8.17], [-4.04, 2.67, 8.09], [-6.03, 4.16, 9.58], [-6.05, 1.24, 9.43], [-4.0, 2.82, 10.94], [-5.95, 0.08, 10.89], [-12.08, -0.05, 10.89], [-6.04, 1.34, 12.31], [-6.03, 4.17, 12.34], [-12.01, -0.0, 13.74], [-5.96, 2.89, 13.74], [-4.06, 2.77, 13.74], [-6.03, 4.17, 15.13], [-6.04, 1.34, 15.17], [-4.0, 2.83, 16.57], [-5.96, 0.05, 16.57], [-12.07, -0.06, 16.57], [-6.04, 1.34, 17.96], [-6.03, 4.17, 18.0], [-12.01, -0.0, 19.39], [-5.96, 2.89, 19.39], [-4.06, 2.77, 19.39], [-6.03, 4.16, 20.82], [-6.05, 1.34, 20.89], [-3.99, 2.8, 22.2], [-5.99, 0.02, 22.22], [-12.09, -0.09, 22.26], [-6.08, 1.24, 23.78], [-6.02, 4.15, 23.72], [-12.02, -0.1, 25.18], [-5.95, 2.84, 24.96], [-4.09, 2.64, 25.05], [-6.22, 3.73, 26.57], [-10.04, -1.43, 6.91], [-8.02, -0.02, 7.94], [-10.02, -2.63, 8.17], [-8.06, -3.0, 8.09], [-10.05, -1.51, 9.58], [-2.04, 1.24, 9.43], [-8.01, -2.84, 10.94], [-1.94, 0.08, 10.89], [-8.08, -0.05, 10.89], [-2.04, 1.34, 12.31], [-10.05, -1.49, 12.34], [-8.01, -0.0, 13.74], [-9.97, -2.78, 13.74], [-8.08, -2.89, 13.74], [-10.05, -1.49, 15.13], [-2.04, 1.34, 15.17], [-8.01, -2.84, 16.57], [-1.96, 0.05, 16.57], [-8.07, -0.06, 16.57], [-2.04, 1.34, 17.96], [-10.05, -1.49, 18.0], [-8.01, -0.0, 19.39], [-9.97, -2.78, 19.39], [-8.08, -2.89, 19.39], [-10.05, -1.51, 20.79], [-2.04, 1.33, 20.86], [-8.02, -2.86, 22.2], [-1.95, 0.04, 22.2], [-8.07, -0.08, 22.28], [-2.04, 1.2, 23.68], [-10.07, -1.56, 23.58], [-8.06, -0.03, 25.46], [-9.95, -2.72, 25.01], [-8.06, -2.99, 25.0], [-10.05, -1.53, 26.26], [-6.04, -1.43, 6.91], [-4.02, -0.02, 7.94], [-6.01, -2.63, 8.17], [-12.05, 2.67, 8.09], [-6.05, -1.51, 9.58], [-14.05, 1.24, 9.43], [-12.0, 2.82, 10.94], [-13.95, 0.08, 10.89], [-4.08, -0.05, 10.89], [-14.04, 1.34, 12.31], [-6.05, -1.49, 12.34], [-4.0, -0.0, 13.74], [-5.97, -2.78, 13.74], [-12.07, 2.77, 13.74], [-6.05, -1.49, 15.13], [-14.04, 1.34, 15.17], [-12.0, 2.83, 16.57], [-13.97, 0.05, 16.57], [-4.07, -0.06, 16.57], [-14.04, 1.34, 17.96], [-6.05, -1.49, 18.0], [-4.0, -0.0, 19.39], [-5.97, -2.78, 19.39], [-12.07, 2.77, 19.39], [-6.05, -1.49, 20.81], [-14.03, 1.34, 20.86], [-11.99, 2.78, 22.19], [-13.94, 0.05, 22.2], [-4.1, -0.07, 22.25], [-14.03, 1.27, 23.68], [-6.02, -1.55, 23.59], [-4.02, -0.06, 24.99], [-5.97, -2.76, 24.94], [-12.06, 2.65, 25.07], [-6.03, -1.47, 26.26], [-4.63, -1.67, 49.09], [-8.14, 0.47, 47.97], [-10.58, 1.09, 47.21], [-3.99, 0.26, 47.36], [-10.42, 3.71, 46.55], [-5.62, -0.27, 45.29], [-9.97, 0.23, 44.87], [-10.5, 3.8, 43.63], [-5.0, -1.15, 42.87], [-9.0, 1.68, 42.87], [-4.82, 1.45, 42.1], [-10.67, 1.21, 40.84], [-4.35, -2.07, 40.48], [-4.86, 1.46, 39.22], [-10.02, 0.29, 38.46], [-3.35, -0.65, 38.46], [-9.84, 2.89, 37.69], [-5.02, -1.13, 36.43], [-6.7, 1.26, 36.07], [-9.87, 2.9, 34.81], [-4.37, -2.05, 34.05], [-8.37, 0.79, 34.05], [-4.19, 0.55, 33.28], [-10.05, 0.37, 32.04], [-11.69, 2.74, 31.67], [-4.2, 0.73, 30.5], [-6.74, 1.13, 29.61], [-2.82, -1.46, 29.64], [-9.28, 1.98, 28.66], [-5.24, -1.03, 28.25], [-1.96, 0.22, 49.09], [-5.47, 2.36, 47.97], [-7.91, 2.97, 47.21], [-9.33, -3.52, 47.36], [-15.77, -0.07, 46.55], [-2.95, 1.62, 45.29], [-7.3, 2.11, 44.87], [-15.85, 0.02, 43.63], [-2.33, 0.74, 42.87], [-6.32, 3.57, 42.87], [-10.17, -2.33, 42.1], [-7.99, 3.09, 40.84], [-1.68, -0.18, 40.48], [-10.2, -2.31, 39.22], [-7.35, 2.18, 38.46], [-8.7, -4.43, 38.46], [-7.16, 4.78, 37.69], [-2.35, 0.76, 36.43], [-12.04, -2.52, 36.07], [-7.2, 4.79, 34.81], [-1.7, -0.16, 34.05], [-5.69, 2.67, 34.05], [-9.54, -3.22, 33.28], [-7.37, 2.18, 31.96], [-9.05, 4.6, 31.57], [-9.55, -3.17, 30.25], [-12.11, -2.37, 29.7], [-8.02, -5.38, 29.43], [-6.5, 3.71, 28.67], [-2.0, 0.14, 27.74], [-7.3, -3.56, 49.09], [-10.81, -1.42, 47.97], [-13.25, -0.8, 47.21], [-6.66, -1.63, 47.36], [-13.1, 1.82, 46.55], [-8.3, -2.15, 45.29], [-12.65, -1.66, 44.87], [-13.17, 1.91, 43.63], [-7.68, -3.04, 42.87], [-11.67, -0.21, 42.87], [-7.5, -0.44, 42.1], [-13.34, -0.68, 40.84], [-7.03, -3.96, 40.48], [-7.53, -0.43, 39.22], [-12.69, -1.6, 38.46], [-6.02, -2.54, 38.46], [-12.51, 1.0, 37.69], [-7.69, -3.02, 36.43], [-9.37, -0.63, 36.07], [-12.54, 1.01, 34.81], [-7.05, -3.94, 34.05], [-11.04, -1.1, 34.05], [-6.86, -1.34, 33.28], [-12.76, -1.53, 32.02], [-14.43, 0.85, 31.61], [-7.08, -1.34, 30.52], [-9.43, -0.47, 29.72], [-5.41, -3.29, 29.7], [-11.89, 0.18, 28.9], [-6.42, -4.35, 27.63]], "relaxed_positions_A": [[-2.04, -1.43, 6.91], [-8.01, 5.64, 7.94], [-10.0, 3.03, 8.17], [-8.04, 2.67, 8.09], [-10.03, 4.16, 9.58], [-10.05, 1.24, 9.43], [-8.0, 2.82, 10.94], [-9.95, 0.08, 10.89], [-0.08, -0.05, 10.89], [-10.04, 1.34, 12.31], [-10.04, 4.17, 12.34], [-7.99, 5.66, 13.74], [-9.96, 2.89, 13.74], [-8.06, 2.77, 13.74], [-10.04, 4.17, 15.13], [-10.04, 1.34, 15.17], [-8.0, 2.83, 16.57], [-9.97, 0.05, 16.57], [-8.06, 5.6, 16.57], [-10.04, 1.34, 17.96], [-10.04, 4.17, 18.0], [-7.99, 5.66, 19.39], [-9.96, 2.89, 19.39], [-8.06, 2.77, 19.39], [-10.04, 4.17, 20.77], [-10.03, 1.33, 20.89], [-8.0, 2.78, 22.2], [-9.95, 0.03, 22.29], [-8.04, 5.57, 22.23], [-10.07, 1.21, 23.76], [-10.04, 4.08, 23.54], [-7.95, 5.58, 24.97], [-9.95, 2.96, 24.98], [-8.11, 2.65, 24.95], [-1.94, -1.34, 26.19], [-6.03, 4.23, 6.91], [-12.02, -0.02, 7.94], [-6.0, 3.03, 8.17], [-4.04, 2.67, 8.09], [-6.03, 4.16, 9.58], [-6.05, 1.24, 9.43], [-4.0, 2.82, 10.94], [-5.95, 0.08, 10.89], [-12.08, -0.05, 10.89], [-6.04, 1.34, 12.31], [-6.03, 4.17, 12.34], [-12.01, -0.0, 13.74], [-5.96, 2.89, 13.74], [-4.06, 2.77, 13.74], [-6.03, 4.17, 15.13], [-6.04, 1.34, 15.17], [-4.0, 2.83, 16.57], [-5.96, 0.05, 16.57], [-12.07, -0.06, 16.57], [-6.04, 1.34, 17.96], [-6.03, 4.17, 18.0], [-12.01, -0.0, 19.39], [-5.96, 2.89, 19.39], [-4.06, 2.77, 19.39], [-6.02, 4.18, 20.82], [-6.05, 1.35, 20.88], [-3.98, 2.79, 22.2], [-5.99, 0.01, 22.21], [-12.07, -0.09, 22.24], [-6.07, 1.26, 23.78], [-6.0, 4.17, 23.71], [-12.0, -0.1, 25.21], [-5.95, 2.85, 24.96], [-4.07, 2.65, 25.03], [-6.2, 3.71, 26.58], [-10.04, -1.43, 6.91], [-8.02, -0.02, 7.94], [-10.02, -2.63, 8.17], [-8.06, -3.0, 8.09], [-10.05, -1.51, 9.58], [-2.04, 1.24, 9.43], [-8.01, -2.84, 10.94], [-1.94, 0.08, 10.89], [-8.08, -0.05, 10.89], [-2.04, 1.34, 12.31], [-10.05, -1.49, 12.34], [-8.01, -0.0, 13.74], [-9.97, -2.78, 13.74], [-8.08, -2.89, 13.74], [-10.05, -1.49, 15.13], [-2.04, 1.34, 15.17], [-8.01, -2.84, 16.57], [-1.96, 0.05, 16.57], [-8.07, -0.06, 16.57], [-2.04, 1.34, 17.96], [-10.05, -1.49, 18.0], [-8.01, -0.0, 19.39], [-9.97, -2.78, 19.39], [-8.08, -2.89, 19.39], [-10.05, -1.51, 20.79], [-2.03, 1.33, 20.84], [-8.03, -2.86, 22.21], [-1.95, 0.03, 22.2], [-8.06, -0.08, 22.27], [-2.03, 1.2, 23.67], [-10.06, -1.55, 23.59], [-8.04, -0.05, 25.38], [-9.96, -2.72, 25.02], [-8.06, -2.97, 24.99], [-10.03, -1.52, 26.27], [-6.04, -1.43, 6.91], [-4.02, -0.02, 7.94], [-6.01, -2.63, 8.17], [-12.05, 2.67, 8.09], [-6.05, -1.51, 9.58], [-14.05, 1.24, 9.43], [-12.0, 2.82, 10.94], [-13.95, 0.08, 10.89], [-4.08, -0.05, 10.89], [-14.04, 1.34, 12.31], [-6.05, -1.49, 12.34], [-4.0, -0.0, 13.74], [-5.97, -2.78, 13.74], [-12.07, 2.77, 13.74], [-6.05, -1.49, 15.13], [-14.04, 1.34, 15.17], [-12.0, 2.83, 16.57], [-13.97, 0.05, 16.57], [-4.07, -0.06, 16.57], [-14.04, 1.34, 17.96], [-6.05, -1.49, 18.0], [-4.0, -0.0, 19.39], [-5.97, -2.78, 19.39], [-12.07, 2.77, 19.39], [-6.05, -1.47, 20.8], [-14.03, 1.35, 20.86], [-11.98, 2.78, 22.19], [-13.93, 0.04, 22.19], [-4.09, -0.07, 22.24], [-14.02, 1.28, 23.68], [-6.03, -1.54, 23.59], [-4.02, -0.06, 24.96], [-5.95, -2.79, 24.92], [-12.04, 2.66, 25.05], [-5.97, -1.47, 26.27], [-4.7, -1.64, 49.01], [-8.21, 0.5, 47.9], [-10.65, 1.12, 47.13], [-4.05, 0.3, 47.28], [-10.49, 3.74, 46.48], [-5.69, -0.23, 45.22], [-10.04, 0.26, 44.8], [-10.57, 3.83, 43.56], [-5.07, -1.12, 42.79], [-9.06, 1.72, 42.8], [-4.89, 1.48, 42.03], [-10.73, 1.24, 40.77], [-4.42, -2.03, 40.41], [-4.92, 1.5, 39.15], [-10.08, 0.32, 38.38], [-3.42, -0.62, 38.39], [-9.9, 2.92, 37.62], [-5.09, -1.09, 36.36], [-6.76, 1.29, 36.0], [-9.94, 2.94, 34.74], [-4.44, -2.01, 33.97], [-8.43, 0.82, 33.98], [-4.26, 0.59, 33.21], [-10.12, 0.39, 31.96], [-11.76, 2.78, 31.59], [-4.24, 0.76, 30.41], [-6.76, 1.17, 29.54], [-2.84, -1.42, 29.55], [-9.36, 1.96, 28.53], [-5.29, -1.06, 28.21], [-2.02, 0.25, 49.01], [-5.54, 2.39, 47.9], [-7.97, 3.01, 47.13], [-9.4, -3.48, 47.28], [-15.83, -0.03, 46.48], [-3.02, 1.66, 45.22], [-7.37, 2.15, 44.8], [-15.91, 0.06, 43.56], [-2.4, 0.77, 42.79], [-6.39, 3.61, 42.8], [-10.23, -2.29, 42.03], [-8.06, 3.13, 40.77], [-1.75, -0.15, 40.41], [-10.27, -2.28, 39.15], [-7.41, 2.21, 38.38], [-8.76, -4.39, 38.39], [-7.23, 4.81, 37.62], [-2.42, 0.79, 36.36], [-12.11, -2.48, 36.0], [-7.26, 4.83, 34.74], [-1.77, -0.12, 33.97], [-5.76, 2.71, 33.98], [-9.6, -3.19, 33.21], [-7.42, 2.2, 31.89], [-9.1, 4.61, 31.51], [-9.6, -3.17, 30.19], [-12.09, -2.33, 29.66], [-8.08, -5.4, 29.37], [-6.54, 3.72, 28.67], [-2.04, 0.21, 27.69], [-7.37, -3.52, 49.01], [-10.88, -1.38, 47.9], [-13.32, -0.76, 47.13], [-6.73, -1.59, 47.28], [-13.16, 1.85, 46.48], [-8.36, -2.12, 45.22], [-12.71, -1.63, 44.8], [-13.24, 1.95, 43.56], [-7.74, -3.0, 42.79], [-11.74, -0.17, 42.8], [-7.56, -0.4, 42.03], [-13.41, -0.65, 40.77], [-7.09, -3.92, 40.41], [-7.59, -0.39, 39.15], [-12.76, -1.56, 38.38], [-6.09, -2.51, 38.39], [-12.58, 1.04, 37.62], [-7.76, -2.98, 36.36], [-9.44, -0.59, 36.0], [-12.61, 1.05, 34.74], [-7.11, -3.9, 33.97], [-11.11, -1.07, 33.98], [-6.93, -1.3, 33.21], [-12.81, -1.51, 31.96], [-14.5, 0.87, 31.57], [-7.16, -1.29, 30.46], [-9.55, -0.49, 29.65], [-5.49, -3.28, 29.68], [-12.02, 0.2, 28.9], [-6.43, -4.36, 27.56]], "largest_force_eV_per_A": 0.078}, "notes_on_the_results": {"warnings": ["The slab of BaTiO₃ carries a field, by which its levels are put 0.13 eV lower at the interface than in its middle. The values are less sure for that.", "BaTiO₃'s bare levels, and so the dipole, are those of its partly filled plane, and may be far from a real surface's. So may the line-up, where the crystals hardly bond.", "Alone, the slab of OsSb₂ has states deep in its gap, as a face that isn't fully reconstructed does. Its bare levels, the dipole and the work may therefore be far from a real surface's, and so may the line-up where the crystals hardly bond.", "The joined cell has next to no gap in r²SCAN, so the offsets depend on how the states there are filled.", "The joined cell has rearranged, moving an atom of Sb in OsSb₂ by 1.4 Å, and another search could end elsewhere."]}, "run_times": ["structure search with the learned potential PET-MAD and D3 (230 atoms): 555 s on 16 vCPUs (AMD EPYC).", "r²SCAN+rVV10 potentials and edges of a bulk crystal in our DFT code, 2 runs (5 to 6 atoms): 4 to 8 s each on 16 vCPUs (AMD EPYC, Intel Xeon).", "HSE06 band edges of a bulk crystal in our DFT code, 2 runs (5 to 6 atoms): 6 to 11 s each on 16 vCPUs (AMD EPYC).", "r²SCAN+rVV10 relaxation of a slab in our DFT code, 3 runs (90 to 230 atoms): 224 to 747 s each on 16 vCPUs (AMD EPYC, Intel Xeon).", "r²SCAN+rVV10 single point of a slab in our DFT code, 3 runs (90 to 230 atoms): 41 to 368 s each on 16 vCPUs (AMD EPYC)."]}